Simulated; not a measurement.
{"series": "Adsorption of H2O on bare HfO₂, beyond DFT", "what_changes": "its form and face", "about": "These values are gathered from the members' own records, and the series may have further members that aren't given here. A pair of members is compared in the methods that have both. The methods disagree on it if two put it in opposite orders, each by more than any stated margin, and it's otherwise too close to tell if one is within that margin. Signs are counted likewise. A percentage is null where the mean size is within the margin. Agreement between methods doesn't show that they're right.", "quantities": [{"quantity": "adsorption energy, in eV", "methods_and_checks": ["Plane-wave PAW DFT, with one adsorbate in a periodic slab's cell. A learned potential proposed the poses, r²SCAN+rVV10 relaxed the best, and the other functionals took its lowest structure, which they relaxed again on metals and left as it was elsewhere, so another form may be lower in them. Each value is for the lowest structure found in which the adsorbate stays whole, counted from the clean slab and the free adsorbate, and is negative for binding. A member that reacted in every start, or in effect in its lowest structure, is missing. Reactions weren't searched for and no barrier was calculated, so a member with no remark on a lower product may be only metastable too. Members can also differ in their cell, as each one's coverage shows, and unlike surfaces in their slab's thickness and in how fully they're ended. The methods beyond DFT are single points on r²SCAN+rVV10's structures. The RPA takes the whole slab and PBEsol's orbitals, and rSE adds renormalised single excitations. A CCSD(T)-corrected value is RPA+rSE's on the slab, or failing that r²SCAN+rVV10's, plus CCSD(T)'s difference from it on a capped cluster."], "members": [{"member": "bare monoclinic HfO₂(-111)", "note": "0.8 per nm²; O bonded to the surface's Hf at 2.22 Å, hydrogen-bonded; the search also met a lower product of a reaction, at -1.67 eV in r²SCAN+rVV10; in RPA+rSE its class is unchecked against measurements", "RPA+rSE": -1.38, "RPA": -1.23, "r²SCAN+rVV10": -1.45, "rev-vdW-DF2": -1.27, "RPBE-D3": -1.08, "HSE06-D3": -1.35, "ωB97M-V": -1.4}, {"member": "bare monoclinic HfO₂(001)", "note": "0.9 per nm²; O bonded to the surface's Hf at 2.30 Å, hydrogen-bonded; counted from a metastable form of the clean slab; the search also met a lower product of a reaction, at -2.58 eV in r²SCAN+rVV10; in RPA+rSE its class is unchecked against measurements", "RPA+rSE": -1.62, "RPA": -1.45, "r²SCAN+rVV10": -1.64, "rev-vdW-DF2": -1.41, "RPBE-D3": -1.13, "HSE06-D3": -1.51, "ωB97M-V": -1.61}], "agreement": {"margin": 0.05, "all methods": {"on_each_member's_sign": {"agree": 2, "disagree": 0}, "on_each_pair's_order": {"agree": 0, "disagree": 0, "too_close_to_tell": 1}}, "RPA against RPA+rSE": {"on_each_member's_sign": {"agree": 2, "disagree": 0}, "on_each_pair's_order": {"agree": 1, "disagree": 0}, "mean_difference": 0.16, "mean_absolute_difference_as_percent_of_the_mean_size": 10.7, "mean_absolute_difference_in_changes_between_members_as_percent_of_their_mean_size": 8.3}, "r²SCAN+rVV10 against RPA+rSE": {"on_each_member's_sign": {"agree": 2, "disagree": 0}, "on_each_pair's_order": {"agree": 1, "disagree": 0}, "mean_difference": -0.045, "mean_absolute_difference_as_percent_of_the_mean_size": 3.0, "mean_absolute_difference_in_changes_between_members_as_percent_of_their_mean_size": 20.8}, "rev-vdW-DF2 against RPA+rSE": {"on_each_member's_sign": {"agree": 2, "disagree": 0}, "on_each_pair's_order": {"agree": 1, "disagree": 0}, "mean_difference": 0.16, "mean_absolute_difference_as_percent_of_the_mean_size": 10.7, "mean_absolute_difference_in_changes_between_members_as_percent_of_their_mean_size": 41.7}, "RPBE-D3 against RPA+rSE": {"on_each_member's_sign": {"agree": 2, "disagree": 0}, "on_each_pair's_order": {"agree": 0, "disagree": 0, "too_close_to_tell": 1}, "mean_difference": 0.395, "mean_absolute_difference_as_percent_of_the_mean_size": 26.3, "mean_absolute_difference_in_changes_between_members_as_percent_of_their_mean_size": 79.2}, "HSE06-D3 against RPA+rSE": {"on_each_member's_sign": {"agree": 2, "disagree": 0}, "on_each_pair's_order": {"agree": 1, "disagree": 0}, "mean_difference": 0.07, "mean_absolute_difference_as_percent_of_the_mean_size": 4.7, "mean_absolute_difference_in_changes_between_members_as_percent_of_their_mean_size": 33.3}, "ωB97M-V against RPA+rSE": {"on_each_member's_sign": {"agree": 2, "disagree": 0}, "on_each_pair's_order": {"agree": 1, "disagree": 0}, "mean_difference": -0.005, "mean_absolute_difference_as_percent_of_the_mean_size": 1.0, "mean_absolute_difference_in_changes_between_members_as_percent_of_their_mean_size": 12.5}}}]}